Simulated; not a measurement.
{"material": "Pnma Sb₂Se₃(100) on P6₃mc ZnS(10-10) [4H polytype]", "family": "junctions of semiconductors and insulators", "design": {"substrate": "ZnS P6_3mc", "film": "Sb2Se3", "fit": 1}, "method": "One abrupt interface between two stoichiometric slabs in vacuum, at 0 K, with the film strained to the substrate. Indices are on the axes of each space group's standard setting. Each crystal was relaxed beforehand in r²SCAN+rVV10 in VASP. The learned potential PET-MAD ranked its faces and endings, and with D3 chose the arrangement, and but for magnetic metals and some other magnets set the film's thinning and inner displacements and each slab's far face, which DFT holds as they are. r²SCAN+rVV10 in our DFT code (PAW, 480 eV, dipole correction) relaxed up to 6 Å on each side of the interface, and the same atoms of each slab alone, for up to three pairs of endings. The values are those of the pair with the highest work of separation less the cost of its two cuts, which is the potential's less what the bare slabs gain in DFT. Band edges are those of the unstrained bulk crystals in HSE06, plus any spin–orbit shift from r²SCAN in VASP, lined up by the atoms' potentials in each slab's middle, and followed to the interface along any field there.", "check_against_measurements": {"summary": "The valence offsets were compared with published measurements on 103 pairs, whatever face was measured, and the conduction offsets on 40, many of them derived from measured gaps. They were 0.91 and 0.93 eV off (root mean square). Half of the valence offsets were within 0.38 eV, but 19 missed by over 1 eV, and the worst by 3.9 eV. Sorted afterwards, those with a face that is said to be made neutral by a partly filled plane, or with a warning of a field, did no better than predicting no change, and those with a gap of over 6 eV were about 1.2 eV off. The work and the dipole are unchecked. About a fifth of the library was added after this comparison: most of its magnets, ordered alloys and semimetals, every crystal of over 24 atoms, and those with Pr, Nd or a noble gas.", "properties": {"valence offset": {"bar": "missed, with a mean error in a change of 0.92 eV, against a bar of 0.35 and 1.76 for predicting no change", "least_change_taken_as_resolved": "0.95 eV"}, "conduction offset": {"bar": "missed, with a mean error in a change of 0.70 eV, against a bar of 0.35 and 1.42 for predicting no change", "least_change_taken_as_resolved": "0.95 eV"}}}, "warnings": ["Nothing tests how far the two crystals would react in time, or whether this interface could be grown. Other faces, endings or oxygen contents can give very different values."], "substrate": {"formula": "ZnS", "space_group": "P6_3mc", "lattice_lengths_A": [3.796, 3.796, 12.425], "face": "(10-10)", "cells_in_the_ending": 1, "outer_planes_before_relaxing": "ZnS, Zn₂S₂ at 1.1 Å, ZnS at 2.2 Å", "on_the_relaxed_bare_face": "each element's outermost atom lies at a depth of 0.0 Å for S and 0.7 Å for Zn", "hse06_gap_eV": 3.44, "r2scan_rvv10_gap_without_spin_orbit_coupling_eV": 2.73, "spin_orbit_coupling_included": true, "bare_ionisation_energy_eV": 6.83, "bare_electron_affinity_eV": 3.39}, "film": {"formula": "Sb2Se3", "space_group": "Pnma", "lattice_lengths_A": [11.993, 3.991, 11.636], "face": "(100)", "cells_in_the_ending": 1, "outer_planes_before_relaxing": "Se, SbSe at 0.9 Å, SbSe at 2.0 Å, SbSe at 3.0 Å", "on_the_relaxed_bare_face": "each element's outermost atom lies at a depth of 0.0 Å for Se and 0.8 Å for Sb", "note": "The lattice lengths are the unstrained crystal's, and the bare levels the strained film's.", "hse06_gap_eV": 1.34, "r2scan_rvv10_gap_without_spin_orbit_coupling_eV": 1.12, "spin_orbit_coupling_included": true, "bare_ionisation_energy_eV": 5.52, "bare_electron_affinity_eV": 4.18}, "fit": "3 cells of Sb₂Se₃(100) on 3 of ZnS(10-10), with [001] along [1-210], in 141.5 Å² and 264 atoms; the film is strained by +3.8% and −2.1% in the plane and −0.7% along its normal", "values": {"valence_offset_eV": 0.46, "conduction_offset_eV": -1.64, "work_of_separation_J_per_m2": 0.27, "shortest_distance_across_A": 2.54, "interface_dipole_eV": -0.85, "alignment": "straddling (type I), with the lower conduction edge in Sb₂Se₃ and the higher valence edge in Sb₂Se₃"}, "standard_errors": {}, "definitions": {"valence_offset_eV": "The film's valence edge less the substrate's.", "conduction_offset_eV": "The film's conduction edge less the substrate's.", "work_of_separation_J_per_m2": "The energy to part the interface into two relaxed slabs, with the film still strained.", "shortest_distance_across_A": "The shortest distance between an atom of the substrate and one of the film.", "interface_dipole_eV": "How far joining raises the film's levels against the substrate's, from where a common vacuum level puts them."}, "search": ["the learned potential PET-MAD, with D3's dispersion, relaxed 32 placings, and has a work of separation of 0.31 J/m² for this one", "ZnS ends, before relaxing and in one cell of its face, in ZnS, Zn₂S₂ at 1.1 Å, ZnS at 2.2 Å", "Sb₂Se₃ ends, before relaxing and in one cell of its face, in Se, SbSe at 0.9 Å, SbSe at 2.0 Å, SbSe at 3.0 Å", "this ZnS is the 4H polytype, with four planes of anions to a repeat"], "other_endings": [], "bonding": "shortest distance across 2.54 Å (Se–Zn, the film's atom first); contacts within 1.17 times their covalent radii and 0.7 Å of both atoms' shortest: Se–Zn 2.1 per nm² at 2.54–2.57 Å, Sb–S 0.7 per nm² at 2.71 Å", "structure": {"cell_A": [[11.388, 0.0, 0.0], [0.0, 12.425, 0.0], [0.0, 0.0, 57.6]], "symbols": "Zn S Zn Zn S S Zn S Zn S Zn Zn S S Zn S Zn S Zn Zn S S Zn S Zn S Zn Zn S S Zn S Zn S Zn Zn S S Zn S Zn S Zn Zn S S Zn S Zn S Zn Zn S S Zn S Zn S Zn Zn S S Zn S Zn S Zn Zn S S Zn S Zn S Zn Zn S S Zn S Zn S Zn Zn S S Zn S Zn S Zn Zn S S Zn S Zn S Zn Zn S S Zn S Zn S Zn Zn S S Zn S Zn S Zn Zn S S Zn S Zn S Zn Zn S S Zn S Zn S Zn Zn S S Zn S Zn S Zn Zn S S Zn S Se Sb Se Se Sb Sb Se Se Sb Se Se Sb Se Se Sb Sb Se Se Sb Se Se Sb Se Se Sb Sb Se Se Sb Se Se Sb Se Se Sb Sb Se Se Sb Se Se Sb Se Se Sb Sb Se Se Sb Se Se Sb Se Se Sb Sb Se Se Sb Se Se Sb Se Se Sb Sb Se Se Sb Se Se Sb Se Se Sb Sb Se Se Sb Se Se Sb Se Se Sb Sb Se Se Sb Se Se Sb Se Se Sb Sb Se Se Sb Se Se Sb Se Se Sb Sb Se Se Sb Se Se Sb Se Se Sb Sb Se Se Sb Se", "substrate_atoms": 144, "positions_from_the_learned_potential_A": [[11.39, 2.66, 7.66], [11.38, 0.62, 6.98], [1.89, 12.23, 8.04], [1.89, 6.01, 8.79], [1.9, 9.95, 8.11], [1.9, 3.84, 8.21], [3.79, 9.54, 9.26], [3.79, 7.03, 9.37], [1.9, 2.98, 10.49], [1.9, 0.69, 10.36], [11.39, 12.41, 11.51], [0.0, 6.2, 11.58], [11.39, 10.08, 11.54], [11.39, 3.87, 11.5], [1.9, 9.32, 12.62], [1.9, 6.99, 12.62], [0.0, 3.11, 13.71], [0.0, 0.78, 13.71], [1.9, 12.42, 14.81], [1.9, 6.21, 14.81], [1.9, 10.1, 14.81], [1.9, 3.89, 14.81], [3.8, 9.32, 15.9], [3.8, 6.99, 15.9], [1.9, 3.11, 17.0], [1.9, 0.78, 17.0], [0.0, 12.42, 18.1], [0.0, 6.21, 18.1], [0.0, 10.1, 18.1], [0.0, 3.89, 18.1], [1.9, 9.32, 19.19], [1.9, 6.99, 19.19], [0.0, 3.11, 20.29], [0.0, 0.78, 20.29], [1.91, 12.41, 21.36], [1.88, 6.19, 21.38], [1.92, 10.09, 21.4], [1.89, 3.87, 21.37], [3.86, 9.28, 22.44], [3.79, 6.97, 22.4], [1.89, 3.24, 23.64], [1.93, 0.81, 23.55], [0.03, 12.25, 24.15], [11.2, 6.02, 24.63], [0.09, 10.08, 24.75], [0.0, 3.75, 24.84], [2.13, 9.11, 25.43], [1.82, 6.87, 25.4], [3.8, 2.66, 7.66], [3.79, 0.62, 6.98], [5.69, 12.23, 8.04], [5.69, 6.01, 8.79], [5.69, 9.95, 8.11], [5.69, 3.84, 8.21], [7.59, 9.54, 9.26], [7.59, 7.03, 9.37], [5.69, 2.98, 10.49], [5.69, 0.69, 10.36], [3.79, 12.41, 11.51], [3.8, 6.2, 11.58], [3.8, 10.08, 11.54], [3.8, 3.87, 11.5], [5.69, 9.32, 12.62], [5.69, 6.99, 12.62], [3.8, 3.11, 13.71], [3.8, 0.78, 13.71], [5.69, 12.42, 14.81], [5.69, 6.21, 14.81], [5.69, 10.1, 14.81], [5.69, 3.89, 14.81], [7.59, 9.32, 15.9], [7.59, 6.99, 15.9], [5.69, 3.11, 17.0], [5.69, 0.78, 17.0], [3.8, 12.42, 18.1], [3.8, 6.21, 18.1], [3.8, 10.1, 18.1], [3.8, 3.89, 18.1], [5.69, 9.32, 19.19], [5.69, 6.99, 19.19], [3.8, 3.11, 20.29], [3.8, 0.78, 20.29], [5.68, 0.01, 21.41], [5.71, 6.19, 21.39], [5.74, 10.11, 21.37], [5.7, 3.86, 21.37], [7.59, 9.22, 22.46], [7.6, 6.92, 22.5], [5.75, 3.23, 23.65], [5.66, 0.8, 23.63], [3.76, 0.03, 24.77], [3.87, 6.04, 24.57], [3.95, 10.15, 24.6], [3.82, 3.77, 24.68], [5.72, 9.21, 25.88], [5.65, 6.99, 25.61], [7.59, 2.66, 7.66], [7.59, 0.62, 6.98], [9.48, 12.23, 8.04], [9.48, 6.01, 8.79], [9.49, 9.95, 8.11], [9.49, 3.84, 8.21], [11.39, 9.54, 9.26], [11.38, 7.03, 9.37], [9.49, 2.98, 10.49], [9.49, 0.69, 10.36], [7.59, 12.41, 11.51], [7.59, 6.2, 11.58], [7.59, 10.08, 11.54], [7.59, 3.87, 11.5], [9.49, 9.32, 12.62], [9.49, 6.99, 12.62], [7.59, 3.11, 13.71], [7.59, 0.78, 13.71], [9.49, 12.42, 14.81], [9.49, 6.21, 14.81], [9.49, 10.1, 14.81], [9.49, 3.89, 14.81], [11.39, 9.32, 15.9], [11.39, 6.99, 15.9], [9.49, 3.11, 17.0], [9.49, 0.78, 17.0], [7.59, 12.42, 18.1], [7.59, 6.21, 18.1], [7.59, 10.1, 18.1], [7.59, 3.89, 18.1], [9.49, 9.32, 19.19], [9.49, 6.99, 19.19], [7.59, 3.11, 20.29], [7.59, 0.78, 20.29], [9.49, 12.41, 21.34], [9.45, 6.17, 21.36], [9.51, 10.08, 21.41], [9.49, 3.85, 21.4], [0.03, 9.24, 22.46], [11.34, 6.94, 22.45], [9.47, 3.26, 23.7], [9.5, 0.81, 23.55], [7.59, 12.23, 24.17], [7.57, 6.09, 24.79], [7.64, 10.06, 24.69], [7.59, 3.8, 24.83], [9.54, 8.96, 25.29], [9.49, 6.87, 25.92], [8.59, 10.88, 50.62], [6.95, 0.53, 49.78], [0.16, 0.53, 49.76], [4.89, 10.88, 48.65], [10.38, 10.88, 48.51], [2.75, 0.53, 47.71], [7.9, 0.53, 47.39], [1.36, 10.88, 46.59], [6.02, 10.89, 46.33], [4.25, 0.53, 45.53], [9.94, 10.88, 44.56], [0.3, 0.55, 43.81], [7.08, 0.54, 43.56], [2.21, 10.88, 42.72], [8.37, 10.89, 42.38], [4.48, 0.54, 41.75], [10.64, 0.54, 41.43], [5.78, 10.89, 40.58], [1.16, 10.88, 40.34], [2.91, 0.55, 39.58], [8.61, 10.9, 38.6], [6.86, 0.52, 37.85], [0.08, 0.54, 37.61], [4.95, 10.9, 36.75], [10.19, 10.89, 36.42], [2.69, 0.54, 35.79], [7.9, 0.53, 35.46], [1.39, 10.89, 34.62], [6.01, 10.91, 34.37], [4.25, 0.53, 33.62], [9.93, 10.97, 32.7], [0.25, 0.5, 31.97], [6.94, 0.57, 31.48], [2.17, 10.93, 30.81], [8.58, 11.04, 30.46], [4.46, 0.77, 29.23], [10.51, 0.53, 29.59], [6.23, 10.29, 28.09], [1.02, 10.81, 28.51], [2.93, 0.52, 27.09], [8.59, 2.6, 50.62], [6.95, 4.67, 49.78], [0.16, 4.67, 49.76], [4.89, 2.6, 48.65], [10.38, 2.6, 48.51], [2.75, 4.67, 47.71], [7.9, 4.67, 47.39], [1.36, 2.6, 46.59], [6.02, 2.61, 46.33], [4.25, 4.67, 45.53], [9.94, 2.6, 44.56], [0.3, 4.69, 43.81], [7.08, 4.68, 43.56], [2.21, 2.6, 42.72], [8.37, 2.61, 42.38], [4.48, 4.68, 41.75], [10.64, 4.68, 41.43], [5.78, 2.6, 40.58], [1.16, 2.59, 40.34], [2.91, 4.69, 39.58], [8.61, 2.61, 38.6], [6.86, 4.66, 37.85], [0.08, 4.68, 37.61], [4.95, 2.62, 36.75], [10.19, 2.61, 36.42], [2.69, 4.68, 35.79], [7.9, 4.67, 35.46], [1.39, 2.61, 34.62], [6.01, 2.63, 34.37], [4.25, 4.67, 33.62], [9.96, 2.62, 32.67], [0.45, 4.84, 31.77], [7.12, 4.64, 31.68], [2.44, 2.24, 30.44], [8.47, 2.52, 30.52], [4.67, 4.62, 30.06], [10.78, 4.52, 29.41], [5.78, 2.87, 28.4], [1.25, 2.86, 28.17], [3.01, 4.8, 27.79], [8.59, 6.74, 50.62], [6.95, 8.82, 49.78], [0.16, 8.81, 49.76], [4.89, 6.74, 48.65], [10.38, 6.74, 48.51], [2.75, 8.82, 47.71], [7.9, 8.81, 47.39], [1.36, 6.74, 46.59], [6.02, 6.75, 46.33], [4.25, 8.82, 45.53], [9.94, 6.74, 44.56], [0.3, 8.83, 43.81], [7.08, 8.82, 43.56], [2.21, 6.74, 42.72], [8.37, 6.75, 42.38], [4.48, 8.82, 41.75], [10.64, 8.82, 41.43], [5.78, 6.75, 40.58], [1.16, 6.74, 40.34], [2.91, 8.83, 39.58], [8.61, 6.75, 38.6], [6.86, 8.8, 37.85], [0.08, 8.82, 37.61], [4.95, 6.76, 36.75], [10.19, 6.75, 36.42], [2.69, 8.82, 35.79], [7.9, 8.81, 35.46], [1.39, 6.75, 34.62], [6.01, 6.77, 34.37], [4.25, 8.82, 33.62], [10.06, 6.65, 32.52], [0.54, 8.78, 31.78], [7.24, 8.68, 31.63], [2.14, 6.83, 30.74], [8.35, 6.61, 30.38], [5.07, 8.84, 29.88], [10.61, 8.94, 29.51], [5.84, 6.59, 28.75], [1.24, 6.77, 28.06], [2.81, 8.93, 27.84]], "relaxed_positions_A": [[11.39, 2.66, 7.66], [11.38, 0.62, 6.98], [1.89, 12.23, 8.04], [1.89, 6.01, 8.79], [1.9, 9.95, 8.11], [1.9, 3.84, 8.21], [3.79, 9.54, 9.26], [3.79, 7.03, 9.37], [1.9, 2.98, 10.49], [1.9, 0.69, 10.36], [11.39, 12.41, 11.51], [0.0, 6.2, 11.58], [11.39, 10.08, 11.54], [11.39, 3.87, 11.5], [1.9, 9.32, 12.62], [1.9, 6.99, 12.62], [0.0, 3.11, 13.71], [0.0, 0.78, 13.71], [1.9, 12.42, 14.81], [1.9, 6.21, 14.81], [1.9, 10.1, 14.81], [1.9, 3.89, 14.81], [3.8, 9.32, 15.9], [3.8, 6.99, 15.9], [1.9, 3.11, 17.0], [1.9, 0.78, 17.0], [0.0, 12.42, 18.1], [0.0, 6.21, 18.1], [0.0, 10.1, 18.1], [0.0, 3.89, 18.1], [1.9, 9.32, 19.19], [1.9, 6.99, 19.19], [0.0, 3.11, 20.29], [0.0, 0.78, 20.29], [1.91, 12.42, 21.36], [1.88, 6.19, 21.37], [1.91, 10.09, 21.41], [1.89, 3.87, 21.37], [3.86, 9.28, 22.42], [3.79, 6.98, 22.4], [1.88, 3.25, 23.63], [1.92, 0.82, 23.56], [0.02, 12.25, 24.16], [11.19, 6.01, 24.62], [0.08, 10.07, 24.77], [0.01, 3.75, 24.86], [2.12, 9.09, 25.39], [1.82, 6.86, 25.4], [3.8, 2.66, 7.66], [3.79, 0.62, 6.98], [5.69, 12.23, 8.04], [5.69, 6.01, 8.79], [5.69, 9.95, 8.11], [5.69, 3.84, 8.21], [7.59, 9.54, 9.26], [7.59, 7.03, 9.37], [5.69, 2.98, 10.49], [5.69, 0.69, 10.36], [3.79, 12.41, 11.51], [3.8, 6.2, 11.58], [3.8, 10.08, 11.54], [3.8, 3.87, 11.5], [5.69, 9.32, 12.62], [5.69, 6.99, 12.62], [3.8, 3.11, 13.71], [3.8, 0.78, 13.71], [5.69, 12.42, 14.81], [5.69, 6.21, 14.81], [5.69, 10.1, 14.81], [5.69, 3.89, 14.81], [7.59, 9.32, 15.9], [7.59, 6.99, 15.9], [5.69, 3.11, 17.0], [5.69, 0.78, 17.0], [3.8, 12.42, 18.1], [3.8, 6.21, 18.1], [3.8, 10.1, 18.1], [3.8, 3.89, 18.1], [5.69, 9.32, 19.19], [5.69, 6.99, 19.19], [3.8, 3.11, 20.29], [3.8, 0.78, 20.29], [5.68, 0.02, 21.4], [5.71, 6.18, 21.38], [5.74, 10.12, 21.37], [5.7, 3.86, 21.37], [7.59, 9.21, 22.45], [7.6, 6.93, 22.52], [5.76, 3.24, 23.64], [5.66, 0.81, 23.64], [3.76, 0.03, 24.72], [3.88, 6.03, 24.56], [3.95, 10.15, 24.6], [3.82, 3.77, 24.68], [5.72, 9.21, 25.84], [5.64, 6.98, 25.64], [7.59, 2.66, 7.66], [7.59, 0.62, 6.98], [9.48, 12.23, 8.04], [9.48, 6.01, 8.79], [9.49, 9.95, 8.11], [9.49, 3.84, 8.21], [11.39, 9.54, 9.26], [11.38, 7.03, 9.37], [9.49, 2.98, 10.49], [9.49, 0.69, 10.36], [7.59, 12.41, 11.51], [7.59, 6.2, 11.58], [7.59, 10.08, 11.54], [7.59, 3.87, 11.5], [9.49, 9.32, 12.62], [9.49, 6.99, 12.62], [7.59, 3.11, 13.71], [7.59, 0.78, 13.71], [9.49, 12.42, 14.81], [9.49, 6.21, 14.81], [9.49, 10.1, 14.81], [9.49, 3.89, 14.81], [11.39, 9.32, 15.9], [11.39, 6.99, 15.9], [9.49, 3.11, 17.0], [9.49, 0.78, 17.0], [7.59, 12.42, 18.1], [7.59, 6.21, 18.1], [7.59, 10.1, 18.1], [7.59, 3.89, 18.1], [9.49, 9.32, 19.19], [9.49, 6.99, 19.19], [7.59, 3.11, 20.29], [7.59, 0.78, 20.29], [9.49, 12.42, 21.33], [9.45, 6.17, 21.35], [9.51, 10.09, 21.42], [9.49, 3.85, 21.41], [0.03, 9.23, 22.44], [11.34, 6.94, 22.45], [9.47, 3.26, 23.7], [9.5, 0.82, 23.56], [7.59, 12.24, 24.17], [7.58, 6.09, 24.8], [7.64, 10.06, 24.69], [7.6, 3.8, 24.85], [9.53, 8.95, 25.28], [9.49, 6.87, 25.95], [8.59, 10.88, 50.59], [6.95, 0.53, 49.76], [0.17, 0.52, 49.73], [4.89, 10.88, 48.63], [10.38, 10.88, 48.49], [2.75, 0.53, 47.69], [7.91, 0.53, 47.37], [1.36, 10.88, 46.57], [6.03, 10.89, 46.31], [4.25, 0.53, 45.51], [9.94, 10.88, 44.54], [0.31, 0.54, 43.78], [7.09, 0.53, 43.54], [2.21, 10.87, 42.69], [8.37, 10.89, 42.36], [4.48, 0.54, 41.73], [10.65, 0.54, 41.41], [5.78, 10.88, 40.56], [1.16, 10.87, 40.31], [2.92, 0.54, 39.56], [8.62, 10.89, 38.58], [6.86, 0.52, 37.83], [0.08, 0.53, 37.59], [4.95, 10.9, 36.73], [10.19, 10.89, 36.4], [2.69, 0.53, 35.77], [7.9, 0.52, 35.44], [1.39, 10.89, 34.6], [6.01, 10.91, 34.35], [4.25, 0.53, 33.59], [9.91, 10.95, 32.71], [0.22, 0.51, 31.98], [6.95, 0.55, 31.48], [2.18, 10.94, 30.84], [8.58, 11.03, 30.47], [4.43, 0.76, 29.26], [10.52, 0.53, 29.59], [6.2, 10.3, 28.08], [1.05, 10.8, 28.54], [2.93, 0.52, 27.11], [8.59, 2.6, 50.59], [6.95, 4.67, 49.76], [0.17, 4.67, 49.73], [4.89, 2.59, 48.63], [10.38, 2.6, 48.49], [2.75, 4.67, 47.69], [7.91, 4.67, 47.37], [1.36, 2.6, 46.57], [6.03, 2.6, 46.31], [4.25, 4.67, 45.51], [9.94, 2.6, 44.54], [0.31, 4.69, 43.78], [7.09, 4.67, 43.54], [2.21, 2.59, 42.69], [8.37, 2.6, 42.36], [4.48, 4.68, 41.73], [10.65, 4.68, 41.41], [5.78, 2.6, 40.56], [1.16, 2.59, 40.31], [2.92, 4.68, 39.56], [8.62, 2.61, 38.58], [6.86, 4.66, 37.83], [0.08, 4.67, 37.59], [4.95, 2.61, 36.73], [10.19, 2.61, 36.4], [2.69, 4.67, 35.77], [7.9, 4.66, 35.44], [1.39, 2.61, 34.6], [6.01, 2.63, 34.35], [4.25, 4.67, 33.59], [9.93, 2.62, 32.68], [0.43, 4.85, 31.75], [7.13, 4.67, 31.69], [2.43, 2.25, 30.45], [8.44, 2.54, 30.53], [4.64, 4.61, 30.03], [10.77, 4.49, 29.4], [5.8, 2.85, 28.43], [1.26, 2.84, 28.16], [3.03, 4.8, 27.76], [8.59, 6.74, 50.59], [6.95, 8.81, 49.76], [0.17, 8.81, 49.73], [4.89, 6.73, 48.63], [10.38, 6.74, 48.49], [2.75, 8.81, 47.69], [7.91, 8.81, 47.37], [1.36, 6.74, 46.57], [6.03, 6.74, 46.31], [4.25, 8.81, 45.51], [9.94, 6.74, 44.54], [0.31, 8.83, 43.78], [7.09, 8.82, 43.54], [2.21, 6.73, 42.69], [8.37, 6.74, 42.36], [4.48, 8.82, 41.73], [10.65, 8.82, 41.41], [5.78, 6.74, 40.56], [1.16, 6.73, 40.31], [2.92, 8.83, 39.56], [8.62, 6.75, 38.58], [6.86, 8.8, 37.83], [0.08, 8.82, 37.59], [4.95, 6.75, 36.73], [10.19, 6.75, 36.4], [2.69, 8.82, 35.77], [7.9, 8.81, 35.44], [1.39, 6.75, 34.6], [6.01, 6.77, 34.35], [4.25, 8.81, 33.59], [10.05, 6.68, 32.53], [0.54, 8.78, 31.79], [7.24, 8.68, 31.63], [2.14, 6.82, 30.75], [8.35, 6.63, 30.37], [5.05, 8.83, 29.85], [10.63, 8.93, 29.5], [5.86, 6.59, 28.75], [1.25, 6.76, 28.05], [2.83, 8.91, 27.83]], "largest_force_eV_per_A": 0.059}, "run_times": ["structure search with the learned potential PET-MAD and D3 (264 atoms): 579 s on 16 vCPUs (AMD EPYC).", "r²SCAN+rVV10 potentials and edges of a bulk crystal in our DFT code, 2 runs (8 to 20 atoms): 7 to 27 s each on 16 vCPUs (AMD EPYC).", "HSE06 band edges of a bulk crystal in our DFT code, 2 runs (8 to 20 atoms): 20 to 43 s each on 16 vCPUs (AMD EPYC, Intel Xeon).", "r²SCAN+rVV10 relaxation of a slab in our DFT code, 3 runs (120 to 264 atoms): 132 to 1,173 s each on 16 vCPUs (AMD EPYC).", "r²SCAN+rVV10 single point of a slab in our DFT code, 3 runs (120 to 264 atoms): 42 to 481 s each on 16 vCPUs (AMD EPYC)."]}